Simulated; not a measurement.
{"material": "Cmcm VB(001) on Pnma GeS(100)", "family": "metals on semiconductors and insulators", "design": {"substrate": "GeS", "film": "VB", "fit": 1}, "method": "One abrupt interface between two stoichiometric slabs in vacuum, at 0 K, with the film strained to the substrate. Indices are on the axes of each space group's standard setting. Each crystal was relaxed beforehand in r²SCAN+rVV10 in VASP. The learned potential PET-MAD ranked its faces and endings, and with D3 chose the arrangement, and but for magnetic metals and some other magnets set the film's thinning and inner displacements and each slab's far face, which DFT holds as they are. r²SCAN+rVV10 in our DFT code (PAW, 480 eV, dipole correction) relaxed up to 6 Å on each side of the interface, and the same atoms of each slab alone, for up to three pairs of endings. The values are those of the pair with the highest work of separation less the cost of its two cuts, which is the potential's less what the bare slabs gain in DFT. Band edges are those of the unstrained bulk crystals in HSE06, plus any spin–orbit shift from r²SCAN in VASP, lined up by the atoms' potentials in each slab's middle, and followed to the interface along any field there.", "check_against_measurements": {"summary": "The barriers were compared with published measurements on 249 pairs, whatever face was measured and with a pair's two barriers related by its measured gap, and were 0.45 eV off for electrons and 0.53 for holes (root mean square), with the largest misses on wide gaps. Their differences between two substrates under one metal beat predicting none, though for electrons only narrowly without the gaps of over 5 eV, but those between two metals on one substrate didn't: they were 0.44 eV off against 0.38, though 70% of those measured at 0.2 eV or more had the right sign. The works were compared with those of 62 pairs, mostly from liquid drops on ceramics or glass and then raised by 28% (the median by which the solid metals' calculated surface energies exceed their liquids' measured surface tensions), and were 0.76 J/m² too high on average, most of all on nitrides, SiC and diamond, and their differences were worse than predicting none (1.04 against 0.54 J/m²). The dipole is unchecked. Where two metals' barriers were calculated to differ by 0.65 eV or more, the measured difference was typically a third of that, so a ranking of metals is the calculation's, and may not hold in real contacts. The 25 electron barriers that were calculated at 0.6 eV or less, with 1.5 eV or more for holes, were 0.5 eV too low on average. About a fifth of the library was added after this comparison: most of its magnets, ordered alloys and semimetals, every crystal of over 24 atoms, and those with Pr, Nd or a noble gas. Eleven electron barriers with those metals, seven of them Cr's, were then 0.77 eV off, or 0.43 without Cr on BN, which was 2.2 eV too low. Three more were stopped unfinished.", "properties": {"electron barrier": {"bar": "missed, with an error in a change of substrate of 0.63 eV, against a bar of 0.40 and 1.31 for predicting no change", "least_change_taken_as_resolved": "0.65 eV"}, "hole barrier": {"bar": "missed, with an error in a change of substrate of 0.80 eV, against a bar of 0.40 and 1.71 for predicting no change", "least_change_taken_as_resolved": "0.8 eV"}}, "failed": {"a barrier's change between two metals on one substrate": "an error of 0.44 eV, against a bar of 0.40 and 0.38 for predicting no change", "work of separation": "an error in a change of 1.04 J/m², against a bar of 0.45 and 0.54 for predicting no change"}}, "known_limit": "Against measurements of liquid metals on crystals with a gap, this method's works of separation did worse than predicting no change. They are those of ideal, clean faces, and can be many times the measured ones, above all on diamond, SiC and nitrides.", "warnings": ["Nothing tests how far the two crystals would react in time, or whether this interface could be grown. Other faces, endings or oxygen contents can give very different values."], "caution": "Some of these results are doubtful; see the notes after them.", "substrate": {"formula": "GeS", "space_group": "Pnma", "lattice_lengths_A": [10.519, 3.602, 4.409], "face": "(100)", "cells_in_the_ending": 1, "outer_planes_before_relaxing": "GeS, GeS at 2.5 Å", "on_the_relaxed_bare_face": "each element's outermost atom lies at a depth of 0.0 Å for Ge and 0.3 Å for S", "hse06_gap_eV": 1.69, "r2scan_rvv10_gap_without_spin_orbit_coupling_eV": 1.3, "spin_orbit_coupling_included": true, "bare_ionisation_energy_eV": 5.16, "bare_electron_affinity_eV": 3.47}, "film": {"formula": "VB", "space_group": "Cmcm", "lattice_lengths_A": [3.031, 7.999, 2.955], "face": "(001)", "cells_in_the_ending": 1, "outer_planes_before_relaxing": "VB, VB at 1.5 Å, VB at 3.0 Å", "on_the_relaxed_bare_face": "each element's outermost atom lies at a depth of 0.0 Å for B and 0.0 Å for V", "note": "The lattice lengths are the unstrained crystal's, and the bare levels the strained film's.", "bare_work_function_eV": 4.13}, "fit": "4 cells of VB(001) on 3 of GeS(100), with [1-10] along [001], in 47.6 Å² and 124 atoms; the film is strained by +3.1% and −4.7% in the plane and +0.7% along its normal", "values": {"electron_barrier_eV": 0.34, "hole_barrier_eV": 1.35, "work_of_separation_J_per_m2": 2.11, "shortest_distance_across_A": 1.89, "interface_dipole_eV": 0.32}, "standard_errors": {}, "definitions": {"electron_barrier_eV": "The substrate's conduction edge less the Fermi level.", "hole_barrier_eV": "The Fermi level less the substrate's valence edge.", "work_of_separation_J_per_m2": "The energy to part the interface into two relaxed slabs, with the film still strained.", "shortest_distance_across_A": "The shortest distance between an atom of the substrate and one of the film.", "interface_dipole_eV": "How far joining raises the film's levels against the substrate's, from where a common vacuum level puts them."}, "search": ["the learned potential PET-MAD, with D3's dispersion, relaxed 32 placings, and has a work of separation of 2.46 J/m² for this one", "GeS ends, before relaxing and in one cell of its face, in GeS, GeS at 2.5 Å", "VB ends, before relaxing and in one cell of its face, in VB, VB at 1.5 Å, VB at 3.0 Å"], "other_endings": [], "bonding": "shortest distance across 1.89 Å (B–S, the film's atom first); contacts within 1.17 times their covalent radii and 0.7 Å of both atoms' shortest: B–S 4.2 per nm² at 1.89–2.05 Å, B–Ge 8.4 per nm² at 2.07–2.14 Å, V–Ge 14.7 per nm² at 2.38–2.76 Å, V–S 14.7 per nm² at 2.43–2.76 Å", "structure": {"cell_A": [[0.0, 4.409, 0.0], [-10.806, 0.0, 0.0], [0.0, 0.0, 50.4]], "symbols": "Ge S S Ge Ge S S Ge Ge S S Ge Ge S S Ge Ge S S Ge Ge S S Ge Ge S S Ge Ge S S Ge Ge S S Ge Ge S S Ge Ge S S Ge Ge S S Ge Ge S S Ge Ge S S Ge Ge S S Ge V B V B V B V B V B V B V B V B V B V B V B V B V B V B V B V B V B V B V B V B V B V B V B V B V B V B V B V B V B V B V B V B", "substrate_atoms": 60, "positions_from_the_learned_potential_A": [[-4.5, 2.65, 7.14], [-6.3, 4.25, 7.45], [-4.5, 2.06, 9.48], [-6.3, 0.46, 9.78], [-4.5, 3.83, 12.5], [-6.3, 2.24, 12.8], [-4.5, 0.03, 14.87], [-6.3, 1.63, 15.16], [-4.5, 2.78, 17.76], [-6.3, 4.38, 18.06], [-4.5, 2.17, 20.13], [-6.3, 0.58, 20.42], [-4.5, 3.83, 23.02], [-6.3, 2.24, 23.32], [-4.5, 0.03, 25.39], [-6.3, 1.63, 25.68], [-4.53, 2.94, 28.18], [-6.31, 0.02, 28.57], [-3.95, 2.42, 30.54], [-6.06, 0.15, 31.78], [-0.9, 2.65, 7.14], [-2.7, 4.25, 7.45], [-0.9, 2.06, 9.48], [-2.7, 0.46, 9.78], [-0.9, 3.83, 12.5], [-2.7, 2.24, 12.8], [-0.9, 0.03, 14.87], [-2.7, 1.63, 15.16], [-0.9, 2.78, 17.76], [-2.7, 4.38, 18.06], [-0.9, 2.17, 20.13], [-2.7, 0.58, 20.42], [-0.9, 3.83, 23.02], [-2.7, 2.24, 23.32], [-0.9, 0.03, 25.39], [-2.7, 1.63, 25.68], [-0.8, 3.1, 27.85], [-2.64, 0.16, 28.49], [-0.8, 2.34, 31.9], [-2.94, 0.4, 30.83], [-8.11, 2.65, 7.14], [-9.9, 4.25, 7.45], [-8.1, 2.06, 9.48], [-9.9, 0.46, 9.78], [-8.1, 3.83, 12.5], [-9.91, 2.24, 12.8], [-8.1, 0.03, 14.87], [-9.91, 1.63, 15.16], [-8.1, 2.78, 17.76], [-9.91, 4.38, 18.06], [-8.1, 2.17, 20.13], [-9.91, 0.58, 20.42], [-8.1, 3.83, 23.02], [-9.91, 2.24, 23.32], [-8.1, 0.03, 25.39], [-9.91, 1.63, 25.68], [-8.08, 3.06, 27.92], [-9.91, 0.04, 28.6], [-8.2, 2.04, 30.74], [-8.99, 3.9, 31.45], [-3.4, 1.26, 43.26], [-2.61, 3.28, 43.26], [-4.24, 3.49, 41.86], [-4.97, 1.3, 41.81], [-3.39, 1.2, 40.33], [-2.64, 3.36, 40.34], [-4.23, 3.49, 38.85], [-4.99, 1.32, 38.85], [-3.39, 1.2, 37.37], [-2.64, 3.36, 37.37], [-4.23, 3.48, 35.88], [-4.98, 1.32, 35.9], [-3.38, 1.17, 34.4], [-2.64, 3.38, 34.4], [-4.2, 3.38, 32.8], [-4.96, 1.33, 33.02], [-6.1, 0.16, 43.26], [-5.31, 2.18, 43.26], [-6.94, 2.39, 41.86], [-7.68, 0.2, 41.81], [-6.09, 0.1, 40.33], [-5.34, 2.26, 40.34], [-6.93, 2.38, 38.85], [-7.69, 0.22, 38.85], [-6.1, 0.1, 37.37], [-5.34, 2.26, 37.37], [-6.94, 2.38, 35.88], [-7.7, 0.23, 35.9], [-6.09, 0.09, 34.43], [-5.35, 2.27, 34.4], [-6.93, 2.33, 32.82], [-7.7, 0.2, 33.02], [-8.8, 3.46, 43.26], [-8.01, 1.08, 43.26], [-9.64, 1.29, 41.86], [-10.38, 3.51, 41.81], [-8.79, 3.4, 40.33], [-8.04, 1.16, 40.34], [-9.64, 1.28, 38.85], [-10.39, 3.53, 38.85], [-8.8, 3.41, 37.37], [-8.04, 1.16, 37.37], [-9.64, 1.29, 35.88], [-10.39, 3.54, 35.89], [-8.8, 3.41, 34.41], [-8.04, 1.18, 34.39], [-9.61, 1.32, 32.84], [-10.41, 3.56, 32.98], [-0.7, 2.36, 43.26], [-10.72, 4.39, 43.26], [-1.53, 0.19, 41.86], [-2.27, 2.4, 41.81], [-0.69, 2.3, 40.33], [-10.74, 0.06, 40.34], [-1.53, 0.18, 38.85], [-2.29, 2.43, 38.85], [-0.69, 2.31, 37.37], [-10.74, 0.06, 37.37], [-1.53, 0.17, 35.89], [-2.29, 2.42, 35.9], [-0.69, 2.3, 34.42], [-10.75, 0.07, 34.4], [-1.55, 0.15, 32.9], [-2.34, 2.4, 33.03]], "relaxed_positions_A": [[-4.5, 2.65, 7.14], [-6.3, 4.25, 7.45], [-4.5, 2.06, 9.48], [-6.3, 0.46, 9.78], [-4.5, 3.83, 12.5], [-6.3, 2.24, 12.8], [-4.5, 0.03, 14.87], [-6.3, 1.63, 15.16], [-4.5, 2.78, 17.76], [-6.3, 4.38, 18.06], [-4.5, 2.17, 20.13], [-6.3, 0.58, 20.42], [-4.5, 3.83, 23.02], [-6.3, 2.24, 23.32], [-4.5, 0.03, 25.39], [-6.3, 1.63, 25.68], [-4.48, 2.91, 28.19], [-6.24, 0.03, 28.63], [-3.96, 2.39, 30.5], [-6.08, 0.17, 31.65], [-0.9, 2.65, 7.14], [-2.7, 4.25, 7.45], [-0.9, 2.06, 9.48], [-2.7, 0.46, 9.78], [-0.9, 3.83, 12.5], [-2.7, 2.24, 12.8], [-0.9, 0.03, 14.87], [-2.7, 1.63, 15.16], [-0.9, 2.78, 17.76], [-2.7, 4.38, 18.06], [-0.9, 2.17, 20.13], [-2.7, 0.58, 20.42], [-0.9, 3.83, 23.02], [-2.7, 2.24, 23.32], [-0.9, 0.03, 25.39], [-2.7, 1.63, 25.68], [-0.76, 3.11, 27.78], [-2.62, 0.14, 28.43], [-0.85, 2.3, 31.87], [-2.92, 0.34, 30.79], [-8.11, 2.65, 7.14], [-9.9, 4.25, 7.45], [-8.1, 2.06, 9.48], [-9.9, 0.46, 9.78], [-8.1, 3.83, 12.5], [-9.91, 2.24, 12.8], [-8.1, 0.03, 14.87], [-9.91, 1.63, 15.16], [-8.1, 2.78, 17.76], [-9.91, 4.38, 18.06], [-8.1, 2.17, 20.13], [-9.91, 0.58, 20.42], [-8.1, 3.83, 23.02], [-9.91, 2.24, 23.32], [-8.1, 0.03, 25.39], [-9.91, 1.63, 25.68], [-8.03, 2.99, 28.16], [-9.89, 0.05, 28.57], [-8.13, 2.12, 30.69], [-9.07, 3.91, 31.48], [-3.43, 1.26, 43.26], [-2.64, 3.29, 43.26], [-4.27, 3.5, 41.86], [-5.01, 1.31, 41.81], [-3.42, 1.2, 40.33], [-2.67, 3.37, 40.34], [-4.27, 3.49, 38.86], [-5.02, 1.33, 38.85], [-3.42, 1.2, 37.36], [-2.67, 3.37, 37.37], [-4.26, 3.48, 35.86], [-5.02, 1.33, 35.89], [-3.42, 1.17, 34.38], [-2.68, 3.38, 34.39], [-4.25, 3.37, 32.78], [-5.0, 1.32, 32.99], [-6.13, 0.16, 43.26], [-5.35, 2.19, 43.26], [-6.97, 2.39, 41.86], [-7.71, 0.2, 41.81], [-6.13, 0.1, 40.33], [-5.37, 2.27, 40.34], [-6.97, 2.39, 38.86], [-7.72, 0.23, 38.85], [-6.13, 0.11, 37.36], [-5.37, 2.27, 37.37], [-6.97, 2.38, 35.86], [-7.73, 0.24, 35.88], [-6.12, 0.09, 34.41], [-5.38, 2.27, 34.38], [-6.95, 2.34, 32.81], [-7.72, 0.2, 32.98], [-8.83, 3.47, 43.26], [-8.05, 1.08, 43.26], [-9.67, 1.29, 41.86], [-10.41, 3.51, 41.81], [-8.83, 3.41, 40.33], [-8.07, 1.16, 40.34], [-9.67, 1.29, 38.86], [-10.42, 3.53, 38.85], [-8.83, 3.42, 37.36], [-8.08, 1.17, 37.37], [-9.67, 1.29, 35.86], [-10.43, 3.54, 35.89], [-8.83, 3.41, 34.39], [-8.07, 1.19, 34.37], [-9.65, 1.34, 32.86], [-10.46, 3.54, 32.99], [-0.73, 2.37, 43.26], [-10.75, 4.39, 43.26], [-1.57, 0.19, 41.86], [-2.31, 2.41, 41.81], [-0.72, 2.31, 40.33], [-10.77, 0.06, 40.34], [-1.56, 0.18, 38.86], [-2.32, 2.43, 38.85], [-0.72, 2.31, 37.37], [-10.77, 0.07, 37.37], [-1.56, 0.17, 35.88], [-2.32, 2.42, 35.89], [-0.72, 2.3, 34.42], [-10.77, 0.08, 34.4], [-1.58, 0.15, 32.89], [-2.37, 2.39, 32.99]], "largest_force_eV_per_A": 0.039}, "notes_on_the_results": {"warnings": ["The joined cell has rearranged, moving an atom of Ge in GeS by 1.5 Å, and another search could end elsewhere."]}, "run_times": ["structure search with the learned potential PET-MAD and D3 (124 atoms): 243 s on 16 vCPUs (AMD EPYC).", "r²SCAN+rVV10 potentials and edges of a bulk crystal in our DFT code (8 atoms): 6 s on 16 vCPUs (Intel Xeon).", "HSE06 band edges of a bulk crystal in our DFT code (8 atoms): 6 s on 16 vCPUs (AMD EPYC).", "r²SCAN+rVV10 relaxation of a slab in our DFT code, 3 runs (60 to 124 atoms): 85 to 478 s each on 16 vCPUs (Intel Xeon).", "r²SCAN+rVV10 single point of a slab in our DFT code, 3 runs (60 to 124 atoms): 97 to 657 s each on 16 vCPUs (AMD EPYC, Intel Xeon)."]}